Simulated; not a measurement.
{"material": "I4₁md NbAs(101) on Pbcm CaNb₂O₄(010)", "family": "metals on semiconductors and insulators", "design": {"substrate": "CaNb2O4", "film": "NbAs", "fit": 1}, "method": "One abrupt interface between two stoichiometric slabs in vacuum, at 0 K, with the film strained to the substrate. Indices are on the axes of each space group's standard setting. Each crystal was relaxed beforehand in r²SCAN+rVV10 in VASP. The learned potential PET-MAD ranked its faces and endings, and with D3 chose the arrangement, and but for magnetic metals and some other magnets set the film's thinning and inner displacements and each slab's far face, which DFT holds as they are. r²SCAN+rVV10 in our DFT code (PAW, 480 eV, dipole correction) relaxed up to 6 Å on each side of the interface, and the same atoms of each slab alone, for up to three pairs of endings. The values are those of the pair with the highest work of separation less the cost of its two cuts, which is the potential's less what the bare slabs gain in DFT. Band edges are those of the unstrained bulk crystals in HSE06, plus any spin–orbit shift from r²SCAN in VASP, lined up by the atoms' potentials in each slab's middle, and followed to the interface along any field there.", "check_against_measurements": {"summary": "The barriers were compared with published measurements on 249 pairs, whatever face was measured and with a pair's two barriers related by its measured gap, and were 0.45 eV off for electrons and 0.53 for holes (root mean square), with the largest misses on wide gaps. Their differences between two substrates under one metal beat predicting none, though for electrons only narrowly without the gaps of over 5 eV, but those between two metals on one substrate didn't: they were 0.44 eV off against 0.38, though 70% of those measured at 0.2 eV or more had the right sign. The works were compared with those of 62 pairs, mostly from liquid drops on ceramics or glass and then raised by 28% (the median by which the solid metals' calculated surface energies exceed their liquids' measured surface tensions), and were 0.76 J/m² too high on average, most of all on nitrides, SiC and diamond, and their differences were worse than predicting none (1.04 against 0.54 J/m²). The dipole is unchecked. Where two metals' barriers were calculated to differ by 0.65 eV or more, the measured difference was typically a third of that, so a ranking of metals is the calculation's, and may not hold in real contacts. The 25 electron barriers that were calculated at 0.6 eV or less, with 1.5 eV or more for holes, were 0.5 eV too low on average. About a fifth of the library was added after this comparison: most of its magnets, ordered alloys and semimetals, every crystal of over 24 atoms, and those with Pr, Nd or a noble gas. Eleven electron barriers with those metals, seven of them Cr's, were then 0.77 eV off, or 0.43 without Cr on BN, which was 2.2 eV too low. Three more were stopped unfinished.", "properties": {"electron barrier": {"bar": "missed, with an error in a change of substrate of 0.63 eV, against a bar of 0.40 and 1.31 for predicting no change", "least_change_taken_as_resolved": "0.65 eV"}, "hole barrier": {"bar": "missed, with an error in a change of substrate of 0.80 eV, against a bar of 0.40 and 1.71 for predicting no change", "least_change_taken_as_resolved": "0.8 eV"}}, "failed": {"a barrier's change between two metals on one substrate": "an error of 0.44 eV, against a bar of 0.40 and 0.38 for predicting no change", "work of separation": "an error in a change of 1.04 J/m², against a bar of 0.45 and 0.54 for predicting no change"}}, "known_limit": "Against measurements of liquid metals on crystals with a gap, this method's works of separation did worse than predicting no change. They are those of ideal, clean faces, and can be many times the measured ones, above all on diamond, SiC and nitrides.", "warnings": ["Only those faces of CaNb₂O₄ that have small cells were tried, so it may have one of lower energy.", "Nothing tests how far the two crystals would react in time, or whether this interface could be grown. Other faces, endings or oxygen contents can give very different values."], "caution": "Some of these results are doubtful; see the notes after them.", "substrate": {"formula": "CaNb2O4", "space_group": "Pbcm", "lattice_lengths_A": [5.048, 11.88, 5.831], "face": "(010)", "cells_in_the_ending": 1, "outer_planes_before_relaxing": "Ca, O₄ at 1.7 Å, Nb₄ at 3.0 Å (the cut goes through a plane of Ca₂, and leaves it partly filled, with Ca)", "on_the_relaxed_bare_face": "each element's outermost atom lies at a depth of 0.0 Å for Ca, 1.5 Å for O and 2.8 Å for Nb", "hse06_gap_eV": 2.09, "r2scan_rvv10_gap_without_spin_orbit_coupling_eV": 1.5, "spin_orbit_coupling_included": true, "bare_ionisation_energy_eV": 2.63, "bare_electron_affinity_eV": 0.54}, "film": {"formula": "NbAs", "space_group": "I4_1md", "lattice_lengths_A": [3.454, 3.454, 11.718], "face": "(101)", "cells_in_the_ending": 1, "outer_planes_before_relaxing": "As, As at 0.8 Å, Nb at 1.4 Å, Nb at 2.2 Å", "on_the_relaxed_bare_face": "each element's outermost atom lies at a depth of 0.0 Å for As and 1.4 Å for Nb", "note": "The lattice lengths are the unstrained crystal's, and the bare levels the strained film's.", "bare_work_function_eV": 5.47}, "fit": "3 cells of NbAs(101) on 2 of CaNb₂O₄(010), with [13-1] along [10-1], in 58.9 Å² and 160 atoms; the film is strained by −2.5% and −4.5% in the plane and +3.1% along its normal", "values": {"electron_barrier_eV": 2.06, "hole_barrier_eV": 0.04, "work_of_separation_J_per_m2": 1.51, "shortest_distance_across_A": 2.87, "interface_dipole_eV": 2.88}, "standard_errors": {"work_of_separation_J_per_m2": 0.18, "electron_barrier_eV": 0.2, "hole_barrier_eV": 0.2, "interface_dipole_eV": 0.42, "shortest_distance_across_A": 0.05}, "definitions": {"electron_barrier_eV": "The substrate's conduction edge less the Fermi level.", "hole_barrier_eV": "The Fermi level less the substrate's valence edge.", "work_of_separation_J_per_m2": "The energy to part the interface into two relaxed slabs, with the film still strained.", "shortest_distance_across_A": "The shortest distance between an atom of the substrate and one of the film.", "interface_dipole_eV": "How far joining raises the film's levels against the substrate's, from where a common vacuum level puts them.", "standard_errors": "Rough allowances for tied endings, a field in a slab, charge in r²SCAN's bands or a semimetal's gap on the k-mesh. They aren't statistical, and leave out the method's own error."}, "search": ["the learned potential PET-MAD, with D3's dispersion, relaxed 32 placings of 4 pairs of endings, and has a work of separation of 1.82 J/m² for this one", "CaNb₂O₄ ends, before relaxing and in one cell of its face, in Ca, O₄ at 1.7 Å, Nb₄ at 3.0 Å (the cut goes through a plane of Ca₂, and leaves it partly filled, with Ca)", "NbAs ends, before relaxing and in one cell of its face, in As, As at 0.8 Å, Nb at 1.4 Å, Nb at 2.2 Å"], "other_endings": ["in the same DFT with CaNb₂O₄ ending in Ca, O₄ at 1.6 Å, Nb₄ at 2.9 Å (the cut goes through a plane of Ca₂, and leaves it partly filled, with Ca), which ranks 0.04 J/m² behind: electron barrier 2.04 eV, hole barrier 0.05 eV, dipole +3.19 eV and work of separation 1.41 J/m², with a bare ionisation energy of 2.33 eV for CaNb₂O₄ and As–Ca nearest across (its joined cell's furthest atom, of As, moved 0.19 Å; less sure, for charge in r²SCAN's own bands and states deep in a bare slab's gap)", "in the same DFT with CaNb₂O₄ ending in Ca, O₄ at 1.6 Å, Nb₄ at 2.9 Å (the cut goes through a plane of Ca₂, and leaves it partly filled, with Ca) and NbAs ending in As, Nb at 0.6 Å, Nb at 1.4 Å, As at 2.5 Å, which ranks 0.07 J/m² behind: electron barrier 2.02 eV, hole barrier 0.07 eV, dipole +2.14 eV and work of separation 1.15 J/m², with a bare ionisation energy of 2.33 eV for CaNb₂O₄, a bare work function of 4.40 eV for NbAs and As–Ca nearest across (its joined cell's furthest atom, of As, moved 0.62 Å; less sure, for charge in r²SCAN's own bands and states deep in a bare slab's gap)", "another pair of endings ties with the first, in this ranking or in the potential's alone, so its values could have come first"], "bonding": "shortest distance across 2.87 Å (As–Ca, the film's atom first); contacts within 1.17 times their covalent radii and 0.7 Å of both atoms' shortest: As–Ca 10.2 per nm² at 2.87–3.13 Å", "structure": {"cell_A": [[5.048, 5.831, 0.0], [-5.048, 5.831, 0.0], [0.0, 0.0, 51.2]], "symbols": "Ca O O O O Nb Nb Nb Nb O O O O Ca Ca O O O O Nb Nb Nb Nb O O O O Ca Ca O O O O Nb Nb Nb Nb O O O O Ca Ca O O O O Nb Nb Nb Nb O O O O Ca Ca O O O O Nb Nb Nb Nb O O O O Ca Ca O O O O Nb Nb Nb Nb O O O O Ca Ca O O O O Nb Nb Nb Nb O O O O Ca Ca O O O O Nb Nb Nb Nb O O O O Ca Nb Nb As As Nb Nb As As Nb Nb As As Nb Nb As As Nb Nb As As Nb Nb As As Nb Nb As As Nb Nb As As Nb Nb As As Nb Nb As As Nb Nb As As Nb Nb As As", "substrate_atoms": 112, "positions_from_the_learned_potential_A": [[-0.81, 7.3, 6.77], [0.02, 2.86, 8.29], [0.02, 0.05, 8.29], [2.58, 4.37, 8.28], [-2.45, 7.29, 8.28], [-0.81, 10.2, 9.5], [-3.32, 5.82, 9.54], [1.73, 2.93, 9.54], [-0.82, 7.29, 9.66], [2.58, 4.37, 10.81], [-2.52, 7.29, 10.86], [0.04, 2.96, 10.9], [0.04, 5.79, 10.9], [0.97, 1.46, 12.48], [-0.97, 10.2, 12.57], [-0.04, 8.72, 14.16], [-0.04, 5.86, 14.16], [2.49, 4.37, 14.18], [-2.59, 7.29, 14.23], [0.8, 4.37, 15.45], [-1.74, 5.83, 15.49], [-1.74, 8.75, 15.49], [0.8, 1.46, 15.54], [2.46, 4.37, 16.76], [-2.56, 7.29, 16.8], [-0.04, 8.77, 16.83], [5.01, 5.8, 16.83], [-0.97, 7.29, 18.42], [0.97, 4.37, 18.51], [0.04, 2.89, 20.1], [-5.01, 5.86, 20.1], [2.56, 4.37, 20.12], [-2.46, 7.29, 20.17], [-0.8, 10.2, 21.39], [-3.31, 5.83, 21.43], [1.74, 2.92, 21.43], [-0.8, 7.29, 21.48], [2.59, 4.37, 22.7], [-2.49, 7.29, 22.74], [0.04, 2.94, 22.77], [0.04, 5.8, 22.77], [0.97, 1.46, 24.36], [-0.97, 10.2, 24.45], [-0.04, 8.71, 26.02], [-0.04, 5.87, 26.02], [2.51, 4.37, 26.05], [-2.58, 7.29, 26.1], [0.82, 4.37, 27.26], [-1.73, 5.84, 27.38], [-1.73, 8.74, 27.38], [0.81, 1.46, 27.4], [2.44, 4.37, 28.6], [-2.57, 7.28, 28.61], [-0.02, 8.82, 28.6], [-0.03, 11.63, 28.6], [0.84, 4.2, 30.29], [-0.81, 1.46, 6.77], [0.02, 8.69, 8.29], [0.02, 5.89, 8.29], [-2.47, 4.37, 8.28], [2.6, 7.29, 8.28], [-0.81, 4.37, 9.5], [1.73, 5.82, 9.54], [1.73, 8.76, 9.54], [-0.82, 1.46, 9.66], [-2.47, 4.37, 10.81], [2.53, 7.29, 10.86], [0.04, 8.79, 10.9], [-5.0, 5.79, 10.9], [0.97, 7.29, 12.48], [-0.97, 4.37, 12.57], [-0.04, 2.89, 14.16], [5.01, 5.86, 14.16], [-2.56, 4.37, 14.18], [2.46, 7.29, 14.23], [0.8, 10.2, 15.45], [3.31, 5.83, 15.49], [-1.74, 2.92, 15.49], [0.8, 7.29, 15.54], [-2.59, 4.37, 16.76], [2.49, 7.29, 16.8], [-0.04, 2.94, 16.83], [-0.04, 5.8, 16.83], [-0.97, 1.46, 18.42], [0.97, 10.2, 18.51], [0.04, 8.72, 20.1], [0.04, 5.86, 20.1], [-2.49, 4.37, 20.12], [2.59, 7.29, 20.17], [-0.8, 4.37, 21.39], [1.74, 5.83, 21.43], [1.74, 8.75, 21.43], [-0.8, 1.46, 21.48], [-2.46, 4.37, 22.7], [2.56, 7.29, 22.74], [0.04, 8.77, 22.77], [-5.01, 5.8, 22.77], [0.97, 7.29, 24.36], [-0.97, 4.37, 24.45], [-0.04, 2.88, 26.0], [5.01, 5.86, 26.01], [-2.54, 4.37, 26.06], [2.46, 7.29, 26.1], [0.82, 10.2, 27.27], [3.31, 5.84, 27.37], [-1.74, 2.9, 27.37], [0.81, 7.29, 27.43], [-2.6, 4.38, 28.61], [2.49, 7.29, 28.61], [-0.02, 2.96, 28.58], [-0.01, 5.76, 28.61], [0.86, 10.41, 30.33], [4.15, 6.3, 44.43], [-0.9, 4.1, 43.75], [2.47, 7.96, 43.3], [4.15, 5.24, 42.2], [-0.9, 1.78, 41.21], [2.47, 4.93, 40.3], [-2.58, 3.08, 39.72], [4.15, 6.31, 38.93], [-0.9, 2.76, 37.76], [2.47, 5.94, 36.96], [-2.59, 4.11, 36.31], [-0.88, 1.42, 35.52], [-0.91, 3.71, 34.37], [2.49, 6.89, 33.56], [4.13, 5.04, 32.81], [-0.95, 2.43, 32.07], [-2.58, 6.3, 44.43], [2.47, 4.1, 43.75], [0.79, 2.13, 43.3], [-2.58, 5.24, 42.2], [-2.58, 7.61, 41.21], [-4.26, 4.93, 40.3], [0.78, 3.08, 39.72], [-2.58, 6.31, 38.93], [-2.58, 8.59, 37.76], [-4.26, 5.94, 36.97], [0.78, 4.11, 36.32], [-2.6, 7.25, 35.52], [2.48, 3.71, 34.36], [0.79, 1.08, 33.52], [-2.55, 5.03, 32.83], [-2.52, 8.25, 32.07], [0.78, 6.3, 44.43], [0.79, 9.93, 43.75], [-0.9, 7.96, 43.3], [0.79, 5.24, 42.2], [0.78, 7.61, 41.21], [-0.9, 4.93, 40.3], [-0.9, 8.91, 39.72], [0.78, 6.31, 38.93], [0.78, 8.59, 37.76], [-0.9, 5.94, 36.96], [-0.89, 9.94, 36.31], [0.79, 7.27, 35.52], [0.78, 9.56, 34.32], [-0.91, 6.9, 33.56], [0.78, 5.06, 33.01], [0.79, 8.16, 32.1]], "relaxed_positions_A": [[-0.81, 7.3, 6.77], [0.02, 2.86, 8.29], [0.02, 0.05, 8.29], [2.58, 4.37, 8.28], [-2.45, 7.29, 8.28], [-0.81, 10.2, 9.5], [-3.32, 5.82, 9.54], [1.73, 2.93, 9.54], [-0.82, 7.29, 9.66], [2.58, 4.37, 10.81], [-2.52, 7.29, 10.86], [0.04, 2.96, 10.9], [0.04, 5.79, 10.9], [0.97, 1.46, 12.48], [-0.97, 10.2, 12.57], [-0.04, 8.72, 14.16], [-0.04, 5.86, 14.16], [2.49, 4.37, 14.18], [-2.59, 7.29, 14.23], [0.8, 4.37, 15.45], [-1.74, 5.83, 15.49], [-1.74, 8.75, 15.49], [0.8, 1.46, 15.54], [2.46, 4.37, 16.76], [-2.56, 7.29, 16.8], [-0.04, 8.77, 16.83], [5.01, 5.8, 16.83], [-0.97, 7.29, 18.42], [0.97, 4.37, 18.51], [0.04, 2.89, 20.1], [-5.01, 5.86, 20.1], [2.56, 4.37, 20.12], [-2.46, 7.29, 20.17], [-0.8, 10.2, 21.39], [-3.31, 5.83, 21.43], [1.74, 2.92, 21.43], [-0.8, 7.29, 21.48], [2.59, 4.37, 22.7], [-2.49, 7.29, 22.74], [0.04, 2.94, 22.77], [0.04, 5.8, 22.77], [0.97, 1.46, 24.36], [-0.97, 10.2, 24.45], [-0.04, 8.72, 26.03], [-0.04, 5.87, 26.03], [2.52, 4.38, 26.06], [-2.59, 7.29, 26.11], [0.82, 4.38, 27.26], [-1.74, 5.85, 27.38], [-1.74, 8.74, 27.38], [0.8, 1.46, 27.4], [2.44, 4.38, 28.59], [-2.57, 7.29, 28.59], [-0.02, 8.84, 28.6], [-0.03, 11.62, 28.59], [0.82, 4.22, 30.27], [-0.81, 1.46, 6.77], [0.02, 8.69, 8.29], [0.02, 5.89, 8.29], [-2.47, 4.37, 8.28], [2.6, 7.29, 8.28], [-0.81, 4.37, 9.5], [1.73, 5.82, 9.54], [1.73, 8.76, 9.54], [-0.82, 1.46, 9.66], [-2.47, 4.37, 10.81], [2.53, 7.29, 10.86], [0.04, 8.79, 10.9], [-5.0, 5.79, 10.9], [0.97, 7.29, 12.48], [-0.97, 4.37, 12.57], [-0.04, 2.89, 14.16], [5.01, 5.86, 14.16], [-2.56, 4.37, 14.18], [2.46, 7.29, 14.23], [0.8, 10.2, 15.45], [3.31, 5.83, 15.49], [-1.74, 2.92, 15.49], [0.8, 7.29, 15.54], [-2.59, 4.37, 16.76], [2.49, 7.29, 16.8], [-0.04, 2.94, 16.83], [-0.04, 5.8, 16.83], [-0.97, 1.46, 18.42], [0.97, 10.2, 18.51], [0.04, 8.72, 20.1], [0.04, 5.86, 20.1], [-2.49, 4.37, 20.12], [2.59, 7.29, 20.17], [-0.8, 4.37, 21.39], [1.74, 5.83, 21.43], [1.74, 8.75, 21.43], [-0.8, 1.46, 21.48], [-2.46, 4.37, 22.7], [2.56, 7.29, 22.74], [0.04, 8.77, 22.77], [-5.01, 5.8, 22.77], [0.97, 7.29, 24.36], [-0.97, 4.37, 24.45], [-0.05, 2.89, 26.01], [5.0, 5.87, 26.02], [-2.54, 4.38, 26.07], [2.44, 7.3, 26.11], [0.82, 10.21, 27.27], [3.3, 5.85, 27.37], [-1.74, 2.9, 27.38], [0.8, 7.3, 27.43], [-2.61, 4.39, 28.6], [2.49, 7.29, 28.59], [-0.02, 2.97, 28.57], [-0.02, 5.75, 28.6], [0.83, 10.39, 30.31], [4.16, 6.27, 44.51], [-0.89, 4.07, 43.83], [2.48, 7.93, 43.39], [4.16, 5.21, 42.28], [-0.89, 1.75, 41.3], [2.48, 4.9, 40.38], [-2.57, 3.05, 39.81], [4.16, 6.28, 39.01], [-0.89, 2.73, 37.84], [2.48, 5.9, 37.04], [-2.58, 4.07, 36.39], [-0.88, 1.39, 35.58], [-0.9, 3.68, 34.44], [2.49, 6.89, 33.63], [4.15, 5.01, 32.87], [-0.93, 2.49, 32.15], [-2.58, 6.27, 44.51], [2.48, 4.07, 43.83], [0.79, 2.1, 43.39], [-2.57, 5.21, 42.28], [-2.57, 7.58, 41.3], [-4.26, 4.9, 40.38], [0.79, 3.05, 39.81], [-2.57, 6.28, 39.01], [-2.57, 8.56, 37.84], [-4.26, 5.9, 37.04], [0.79, 4.08, 36.4], [-2.58, 7.22, 35.58], [2.49, 3.68, 34.44], [0.79, 1.08, 33.61], [-2.57, 5.01, 32.88], [-2.53, 8.31, 32.15], [0.79, 6.27, 44.51], [0.79, 9.9, 43.83], [-0.89, 7.93, 43.39], [0.79, 5.21, 42.28], [0.79, 7.58, 41.3], [-0.89, 4.9, 40.38], [-0.89, 8.88, 39.81], [0.79, 6.28, 39.01], [0.79, 8.56, 37.84], [-0.89, 5.9, 37.04], [-0.89, 9.9, 36.39], [0.79, 7.24, 35.59], [0.79, 9.52, 34.41], [-0.91, 6.89, 33.63], [0.79, 5.03, 33.03], [0.79, 8.22, 32.19]], "largest_force_eV_per_A": 0.041}, "notes_on_the_results": {"warnings": ["Alone, the slab of CaNb₂O₄ has states deep in its gap, as a face that isn't fully reconstructed does. Its bare levels, the dipole and the work may therefore be far from a real surface's, and so may the line-up where the crystals hardly bond.", "The Fermi level has reached r²SCAN's own valence band, whose carriers hold it back, so the barriers are less sure. The edges are read just behind the relaxed atoms.", "Alone, the slab of CaNb₂O₄ has rearranged, moving an atom of Ca by 1.8 Å. Its bare levels are that slab's, and the work is measured against it."]}, "run_times": ["structure search with the learned potential PET-MAD and D3 (160 atoms): 204 s on 16 vCPUs (Intel Xeon).", "r²SCAN+rVV10 potentials and edges of a bulk crystal in our DFT code (28 atoms): 12 s on 16 vCPUs (Intel Xeon).", "HSE06 band edges of a bulk crystal in our DFT code (28 atoms): 9 s on 60 vCPUs (AMD EPYC).", "r²SCAN+rVV10 relaxation of a slab in our DFT code, 5 runs (112 to 160 atoms): 319 to 3,204 s each on 16 vCPUs (AMD EPYC, Intel Xeon).", "r²SCAN+rVV10 single point of a slab in our DFT code, 5 runs (112 to 160 atoms): 361 to 5,074 s each on 16 vCPUs (AMD EPYC, Intel Xeon).", "r²SCAN+rVV10 relaxation of a slab in our DFT code, 2 runs (48 atoms): 67 to 92 s each on 16 vCPUs (Intel Xeon).", "r²SCAN+rVV10 single point of a slab in our DFT code, 2 runs (48 atoms): 48 to 89 s each on 16 vCPUs (Intel Xeon)."]}